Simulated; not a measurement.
{"series": "Ordered monolayers: R = 11-hydroxyundecyl; bare Ir(111); 5.24 molecules per nm²", "what_changes": "the head", "about": "These values are gathered from the members' own records, and the series may have further members that aren't given here. A pair of members is compared in the methods that have both. The methods disagree on it if two put it in opposite orders, each by more than any stated margin, and it's otherwise too close to tell if one is within that margin. Signs are counted likewise. A percentage is null where the mean size is within the margin. Agreement between methods doesn't show that they're right.", "quantities": [{"quantity": "the energy of the equation, per molecule, in eV"}, {"quantity": "the change of work function, in eV", "methods_and_checks": ["Plane-wave PAW DFT in VASP 6.6.1, at 0 K with no vibrations. rev-vdW-DF2 relaxed the structures, and r²SCAN+rVV10, optB88-vdW and BEEF-vdW are single points on those. These calculations missed our marks against measured monolayers, as their changes of work function are off by 69 to 87%, mostly too negative, and their energies are unchecked. A second, harder search of 55 random layers found a packing over 0.1 eV lower for 3 of them, by up to 0.3 eV (16%). It moved their changes of work function, which depend strongly on the packing, by about 0.14 eV (12%) on average, and by up to 1.6 eV."], "members": [{"member": "R–COOH → RCOO* + ½ H₂", "rev-vdW-DF2": -1.97, "r²SCAN+rVV10": -1.97, "optB88-vdW": -1.9, "BEEF-vdW": -1.77}, {"member": "R–PO(OH)₂ → RPO₃H* + ½ H₂", "rev-vdW-DF2": -2.24, "r²SCAN+rVV10": -2.21, "optB88-vdW": -2.18, "BEEF-vdW": -2.03}, {"member": "R–SH → RS* + ½ H₂", "rev-vdW-DF2": -2.11, "r²SCAN+rVV10": -2.11, "optB88-vdW": -2.05, "BEEF-vdW": -1.92}], "agreement": {"margin": 0.3, "all methods": {"on_each_member's_sign": {"agree": 3, "disagree": 0}, "on_each_pair's_order": {"agree": 0, "disagree": 0, "too_close_to_tell": 3}}, "r²SCAN+rVV10 against rev-vdW-DF2": {"on_each_member's_sign": {"agree": 3, "disagree": 0}, "on_each_pair's_order": {"agree": 0, "disagree": 0, "too_close_to_tell": 3}, "mean_difference": 0.01, "mean_absolute_difference_as_percent_of_the_mean_size": 0.5, "mean_absolute_difference_in_changes_between_members_as_percent_of_their_mean_size": null}, "optB88-vdW against rev-vdW-DF2": {"on_each_member's_sign": {"agree": 3, "disagree": 0}, "on_each_pair's_order": {"agree": 0, "disagree": 0, "too_close_to_tell": 3}, "mean_difference": 0.0633, "mean_absolute_difference_as_percent_of_the_mean_size": 3.0, "mean_absolute_difference_in_changes_between_members_as_percent_of_their_mean_size": null}, "BEEF-vdW against rev-vdW-DF2": {"on_each_member's_sign": {"agree": 3, "disagree": 0}, "on_each_pair's_order": {"agree": 0, "disagree": 0, "too_close_to_tell": 3}, "mean_difference": 0.2, "mean_absolute_difference_as_percent_of_the_mean_size": 9.5, "mean_absolute_difference_in_changes_between_members_as_percent_of_their_mean_size": null}}}]}